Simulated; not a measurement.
{"formula": "RbMnP2S7", "space_group": "C2", "property": "magnetic ground state among collinear orders", "method": {"name": "r²SCAN+rVV10", "program": "dft", "known_error": "On metals of V to Ni other than oxides and halides in our tests, it told rightly whether a magnet has a net moment or is an antiferromagnet in 82 of 96, made strong magnets' net moments 14% too large on average, and gave moments to 13 of 22 that have no magnetic order. Its competing phases and elements may have used any of our builds. Put on one zero, their energies agreed within 0.13 meV per atom in nine of ten, but about one magnetic run in fifty ended in another state."}, "notes": ["The moments are spins alone, and a site's is that within a sphere whose radius is about 0.4 of its atom's shortest bond.", "The polarisation is averaged over about 0.1 eV.", "r²SCAN+rVV10 can give a metal moments that are too large, or that the real one lacks, and can choose the wrong order."], "caution": "Some of these results are doubtful; see the notes after them.", "values": {"magnetic_order": "ferromagnetic", "kind_of_order_is_decided_in_this_method": true, "net_moment_μB_per_formula_unit": 4.0, "magnetisation_T": 0.18, "site_moments_μB": {"Mn": 3.68}, "spin_polarisation_at_fermi_level_percent": 100, "whole_band_gap_of_the_insulating_spin_eV": 2.1, "list_of_orders": [{"order": "parallel spins", "energy_meV_per_magnetic_atom": 0}, {"order": "spins opposed in all of the Mn–Mn pairs at 6.35 Å and none at 6.48 Å", "energy_meV_per_magnetic_atom": 3.3}, {"order": "spins opposed in half of the Mn–Mn pairs at 6.35 Å and 1/4 at 6.48 Å", "energy_meV_per_magnetic_atom": 8.8}, {"order": "spins opposed in none of the Mn–Mn pairs at 6.35 Å and half at 6.48 Å", "energy_meV_per_magnetic_atom": 12.9}]}, "structure": {"cell": {"a": 8.61, "b": 9.695, "c": 6.347, "beta": 97.43}, "sites": [["Rb", "2a", 0, 0, 0], ["Mn", "2b", 0, 0.3977, 0.5], ["P", "4c", 0.1994, 0.7474, 0.5776], ["S", "2b", 0, 0.8799, 0.5], ["S", "4c", 0.1413, 0.5812, 0.7363], ["S", "4c", 0.158, 0.3728, 0.2246], ["S", "4c", 0.1917, 0.2268, 0.6822]], "relaxed_in": "r²SCAN+rVV10", "starting_structure": "a guess, made by putting other elements into another crystal's structure, and relaxing or resizing it with learned potentials"}, "ground_state": {"method": "r²SCAN+rVV10", "program": "dft", "energy_above_hull_meV_per_atom": 0}, "notes_on_the_results": {"notes": ["By their coarse meshes of k-points, the list's energies can be several meV off.", "This is the lowest state found from seven collinear starts. The list's distances and energies, per Mn, are from rougher runs with fewer k-points, on the structure relaxed from parallel spins. With the full k-points, and relaxed only where that promised a gain, the best other state lies 4.2 meV per Mn higher. The list leaves out further states, from +14.2 up.", "It is a half-metal, with its gap in the minority spin.", "The ground state's bands, in r²SCAN+rVV10, touch or overlap only slightly, and that functional can close a real gap."]}}